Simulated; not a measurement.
{"formula": "Y2CmN3", "space_group": "P-3m1", "property": "plasma frequency and Fermi velocity", "method": {"name": "r²SCAN", "program": "The DFT code and BoltzTraP2 26.3.1", "known_error": "In our tests on 28 metals, its plasma frequencies missed the measured ones by 13% in the median and were mostly too high, most of all in the magnets Fe and FeSn, at 1.7 and 2.6 times the measured."}, "notes": ["BoltzTraP2 interpolated the bands from 1593 irreducible k-points. The sums over the Fermi surface are at 300 K, without spin–orbit coupling. The plasma frequency is Drude's, unscreened. All electrons are taken to have one mean free path λ, which isn't calculated. Correlations that make electrons heavier are left out.", "In reality an actinide's 5f bands are much changed by spin–orbit coupling and by correlation, which are left out, so these figures are only a rough guide wherever those bands reach the Fermi level.", "These are the figures of the magnetic order that is given, and can change much with that order.", "The remaining notes are on the crystal's structure and ground state.", "Nearly all the compounds of Cm from which the hull is built are copies of like elements' compounds, so a missing competing phase is likelier than usual.", "r²SCAN can choose the wrong magnetic order in a metal."], "caution": "Some of these results are doubtful; see the notes after them.", "values": {"plasma_frequency_eV": 1.16, "rms_fermi_velocity_1e5_m_per_s": 4.68, "resistivity_times_mean_free_path_1e-16_ohm_m2": 192, "lowest_plasma_frequency_eV": 1.08, "highest_plasma_frequency_eV": 1.19, "resistivity_times_mean_free_path_along_best_axis_1e-16_ohm_m2": 184, "resistivity_times_mean_free_path_along_worst_axis_1e-16_ohm_m2": 210, "spin_polarisation_of_current_percent": 100}, "structure": {"cell": {"a": 3.493, "c": 8.578}, "sites": [["Y", "2d", "1/3", "2/3", 0.3363], ["Cm", "1a", 0, 0, 0], ["N", "1b", 0, 0, 0.5], ["N", "2d", "1/3", "2/3", 0.828]], "relaxed_in": "r²SCAN", "starting_structure": "a guess, made by putting other elements into another crystal's structure, with its cell estimated from like compounds, by learned potentials and a fit to DFT's volumes"}, "ground_state": {"method": "r²SCAN", "program": "dft", "energy_above_hull_meV_per_atom": 11, "magnetic_order": "ferromagnetic", "kind_of_order_is_decided_in_this_method": false}, "notes_on_the_results": {"notes": ["The plasma frequency is 1.19 eV in the ab plane and 1.08 along c, with a root mean square of 1.16.", "The resistivity times λ is 184 × 10⁻¹⁶ Ω m² in the ab plane and 210 along c, with a harmonic mean of 192.", "The mean plasma frequency is 1.15 eV for the majority spin and 0.04 eV for the minority spin, which add in squares. In these sums the two spins have 0.03 and 0.00 states per eV and atom. With one relaxation time, the current's spin polarisation is 100%, in favour of the majority spin.", "In this method it has few carriers, whose number rests on a slight overlap of the bands, so these figures are only rough.", "The remaining notes are on the crystal's structure and ground state.", "The magnetic order is undecided, since the lowest states are too close to rank with confidence.", "The ground state's bands, in r²SCAN, touch or overlap only slightly, and that functional can close a real gap."]}, "run_times": {"this_property": ["r²SCAN single point with band energies, 8 runs (6 atoms, 1,152 k-points, spin-polarised): from 12 s (bands at 290 k-points) to 33 s (bands at 796 k-points) on 16 vCPUs, summing to 2.9 min.", "BoltzTraP2, band interpolation and Boltzmann transport, 4 runs (6 atoms, 5 bands): from 3 s (96 irreducible k-points) to 15 s (1,593 irreducible k-points) on 4 vCPUs (AMD EPYC), summing to 27 s.", "Together these used 48 vCPU-minutes."]}}